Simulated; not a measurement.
{"material": "P6₃/mmc Ru(10-11) on P3₂21 SiO₂(10-10)", "family": "metals on semiconductors and insulators", "design": {"substrate": "SiO2", "film": "Ru", "fit": 1}, "method": "One abrupt interface between two stoichiometric slabs in vacuum, at 0 K, with the film strained to the substrate. Indices are on the axes of each space group's standard setting. Each crystal was relaxed beforehand in r²SCAN+rVV10 in VASP. The learned potential PET-MAD ranked its faces and endings, and with D3 chose the arrangement, and but for magnetic metals and some other magnets set the film's thinning and inner displacements and each slab's far face, which DFT holds as they are. r²SCAN+rVV10 in our DFT code (PAW, 480 eV, dipole correction) relaxed up to 6 Å on each side of the interface, and the same atoms of each slab alone, for up to three pairs of endings. The values are those of the pair with the highest work of separation less the cost of its two cuts, which is the potential's less what the bare slabs gain in DFT. That pair's bare substrate is then looked up in a table, made once beforehand, of the slabs that this library's calculations relaxed for the same cut of that face. The lowest in the same cell and on the same k-mesh is taken, unless one on another mesh, or in a smaller cell that tiles this one, is clearly lower. Any with more paired anions is passed over. The table's slab is run as it stands, in this cell and on this k-mesh, and here it's 0.68 J/m² lower than the search's own. So the work of separation, the substrate's bare levels and the dipole are that slab's. The bare film is the search's own, and may not be its lowest. The field that carries the joined cell's band edges to the interface is still fitted with the search's own slab. Band edges are those of the unstrained bulk crystals in HSE06, plus any spin–orbit shift, lined up by the atoms' potentials in each slab's middle, and followed to the interface along any field there.", "check_against_measurements": {"summary": "The barriers were compared with published measurements on 249 pairs, whatever face was measured and with a pair's two barriers related by its measured gap, and were 0.45 eV off for electrons and 0.53 for holes (root mean square), with the largest misses on wide gaps. Their differences between two substrates under one metal beat predicting none, though for electrons only narrowly without the gaps of over 5 eV, but those between two metals on one substrate didn't: they were 0.44 eV off against 0.38, though 70% of those measured at 0.2 eV or more had the right sign. The works were compared with those of 62 pairs, mostly from liquid drops on ceramics or glass and then raised by 28% (the median by which the solid metals' calculated surface energies exceed their liquids' measured surface tensions), and were 0.76 J/m² too high on average, most of all on nitrides, SiC and diamond, and their differences were worse than predicting none (1.04 against 0.54 J/m²). The dipole is unchecked. Where two metals' barriers were calculated to differ by 0.65 eV or more, the measured difference was typically a third of that, so a ranking of metals is the calculation's, and may not hold in real contacts. The 25 electron barriers that were calculated at 0.6 eV or less, with 1.5 eV or more for holes, were 0.5 eV too low on average. About a fifth of the library was added after this comparison: most of its magnets, ordered alloys and semimetals, every crystal of over 24 atoms, and those with Pr, Nd or a noble gas. Eleven electron barriers with those metals, seven of them Cr's, were then 0.77 eV off, or 0.43 without Cr on BN, which was 2.2 eV too low. Three more were stopped unfinished.", "properties": {"electron barrier": {"bar": "missed, with an error in a change of substrate of 0.63 eV, against a bar of 0.40 and 1.31 for predicting no change", "least_change_taken_as_resolved": "0.65 eV"}, "hole barrier": {"bar": "missed, with an error in a change of substrate of 0.80 eV, against a bar of 0.40 and 1.71 for predicting no change", "least_change_taken_as_resolved": "0.8 eV"}}, "failed": {"a barrier's change between two metals on one substrate": "an error of 0.44 eV, against a bar of 0.40 and 0.38 for predicting no change", "work of separation": "an error in a change of 1.04 J/m², against a bar of 0.45 and 0.54 for predicting no change"}}, "known_limit": "Against measurements of liquid metals on crystals with a gap, this method's works of separation did worse than predicting no change. They are those of ideal, clean faces, and can be many times the measured ones, above all on diamond, SiC and nitrides.", "warnings": ["Nothing tests how far the two crystals would react in time, or whether this interface could be grown. Other faces, endings or oxygen contents can give very different values."], "caution": "Some of these results are doubtful; see the notes after them.", "substrate": {"formula": "SiO2", "space_group": "P3_221", "lattice_lengths_A": [4.874, 4.874, 5.383], "face": "(10-10)", "cells_in_the_ending": 1, "outer_planes_before_relaxing": "O, SiO at 0.7 Å, SiO at 1.2 Å, O at 1.9 Å", "on_the_relaxed_bare_face": "each element's outermost atom lies at a depth of 0.0 Å for O and 0.6 Å for Si", "hse06_gap_eV": 7.86, "r2scan_rvv10_gap_without_spin_orbit_coupling_eV": 6.59, "spin_orbit_coupling_included": false, "bare_ionisation_energy_eV": 9.02, "bare_electron_affinity_eV": 1.15}, "film": {"formula": "Ru", "space_group": "P6_3/mmc", "lattice_lengths_A": [2.699, 2.699, 4.267], "face": "(10-11)", "cells_in_the_ending": 1, "outer_planes_before_relaxing": "Ru, Ru at 0.3 Å, Ru at 2.1 Å, Ru at 2.4 Å", "note": "The lattice lengths are the unstrained crystal's, and the bare levels the strained film's.", "bare_work_function_eV": 5.05}, "fit": "4 cells of Ru(10-11) on 2 of SiO₂(10-10), with [1-210] along [0001], in 52.5 Å² and 138 atoms; the film is strained by +0.2% and −0.3% in the plane and +0.2% along its normal", "values": {"electron_barrier_eV": 3.7, "hole_barrier_eV": 4.16, "work_of_separation_J_per_m2": 1.93, "shortest_distance_across_A": 2.09, "interface_dipole_eV": 0.2}, "standard_errors": {}, "definitions": {"electron_barrier_eV": "The substrate's conduction edge less the Fermi level.", "hole_barrier_eV": "The Fermi level less the substrate's valence edge.", "work_of_separation_J_per_m2": "The energy to part the interface into two relaxed slabs, with the film still strained.", "shortest_distance_across_A": "The shortest distance between an atom of the substrate and one of the film.", "interface_dipole_eV": "How far joining raises the film's levels against the substrate's, from where a common vacuum level puts them."}, "search": ["the learned potential PET-MAD, with D3's dispersion, relaxed 32 placings of 2 pairs of endings, and has a work of separation of 2.60 J/m² for this one, against its own bare slabs", "SiO₂ ends, before relaxing and in one cell of its face, in O, SiO at 0.7 Å, SiO at 1.2 Å, O at 1.9 Å", "Ru ends, before relaxing and in one cell of its face, in Ru, Ru at 0.3 Å, Ru at 2.1 Å, Ru at 2.4 Å"], "other_endings": ["with SiO₂ ending in O, Si at 0.6 Å, O at 1.1 Å, O at 1.7 Å, the search's own cells rank 0.37 J/m² behind in the same DFT, and that pair was taken no further"], "bonding": "shortest distance across 2.09 Å (Ru–O, the film's atom first); contacts within 1.17 times their covalent radii and 0.7 Å of both atoms' shortest: Ru–O 13.3 per nm² at 2.09–2.45 Å, Ru–Si 7.6 per nm² at 2.37–2.79 Å", "structure": {"cell_A": [[0.0, 5.383, 0.0], [-9.748, 0.0, 0.0], [0.0, 0.0, 46.08]], "symbols": "O Si O O O Si Si O O O Si O O O Si Si O O O Si O O O Si Si O O O Si O O O Si Si O O O Si O O O Si Si O O O Si O O O Si Si O O O Si O O O Si Si O O O Si O O O Si Si O O O Si O O O Si Si O O O Si O O O Si Si O O Ru Ru Ru Ru Ru Ru Ru Ru Ru Ru Ru Ru Ru Ru Ru Ru Ru Ru Ru Ru Ru Ru Ru Ru Ru Ru Ru Ru Ru Ru Ru Ru Ru Ru Ru Ru Ru Ru Ru Ru Ru Ru Ru Ru Ru Ru Ru Ru", "substrate_atoms": 90, "positions_from_the_learned_potential_A": [[-0.4, 4.51, 6.57], [-4.91, 3.75, 7.82], [-0.74, 2.42, 8.36], [-3.8, 4.2, 8.92], [-2.75, 1.18, 9.51], [-1.28, 1.79, 9.75], [-3.71, 5.38, 10.03], [-0.32, 0.6, 10.26], [-1.31, 2.97, 10.85], [-3.18, 4.76, 11.41], [-2.26, 3.58, 12.01], [-3.2, 2.4, 12.58], [-1.33, 4.19, 13.18], [-0.35, 1.19, 13.75], [-3.74, 1.79, 13.97], [-1.31, 0.0, 14.27], [-2.78, 0.6, 14.5], [-3.77, 2.98, 15.07], [-0.76, 4.78, 15.67], [-4.7, 3.59, 16.23], [-0.76, 2.4, 16.8], [-3.77, 4.19, 17.4], [-2.78, 1.19, 17.97], [-1.31, 1.79, 18.2], [-3.74, 0.0, 18.5], [-0.35, 0.6, 18.72], [-1.33, 2.98, 19.29], [-3.2, 4.78, 19.89], [-2.26, 3.59, 20.46], [-3.2, 2.4, 21.02], [-1.33, 4.19, 21.62], [-0.35, 1.19, 22.19], [-3.74, 1.79, 22.42], [-1.3, 5.38, 22.72], [-2.77, 0.61, 22.95], [-3.82, 2.95, 23.57], [-0.75, 4.76, 24.12], [-4.81, 3.57, 24.68], [-0.63, 2.33, 25.21], [-3.99, 4.13, 25.97], [-2.77, 1.02, 26.08], [-1.31, 1.58, 26.46], [-3.74, 0.01, 26.97], [-0.42, 0.3, 27.01], [-1.4, 2.66, 27.67], [-5.28, 4.51, 6.57], [-0.03, 3.75, 7.82], [-5.61, 2.42, 8.36], [-8.67, 4.2, 8.92], [-7.62, 1.18, 9.51], [-6.15, 1.79, 9.75], [-8.59, 5.38, 10.03], [-5.19, 0.6, 10.26], [-6.19, 2.97, 10.85], [-8.05, 4.76, 11.41], [-7.13, 3.58, 12.01], [-8.07, 2.4, 12.58], [-6.2, 4.19, 13.18], [-5.22, 1.19, 13.75], [-8.62, 1.79, 13.97], [-6.18, 0.0, 14.27], [-7.66, 0.6, 14.5], [-8.64, 2.98, 15.07], [-5.64, 4.78, 15.67], [-9.57, 3.59, 16.23], [-5.64, 2.4, 16.8], [-8.64, 4.19, 17.4], [-7.66, 1.19, 17.97], [-6.18, 1.79, 18.2], [-8.62, 0.0, 18.5], [-5.22, 0.6, 18.72], [-6.2, 2.98, 19.29], [-8.07, 4.78, 19.89], [-7.14, 3.59, 20.46], [-8.07, 2.4, 21.02], [-6.2, 4.19, 21.62], [-5.22, 1.19, 22.19], [-8.62, 1.79, 22.42], [-6.19, 0.01, 22.7], [-7.67, 0.6, 22.95], [-8.6, 3.01, 23.47], [-5.65, 4.82, 24.1], [-9.52, 3.59, 24.65], [-5.86, 2.42, 25.16], [-8.5, 4.19, 25.76], [-7.7, 1.19, 26.78], [-6.28, 2.01, 26.66], [-8.59, 5.15, 27.07], [-5.16, 0.92, 27.19], [-6.29, 3.36, 27.58], [-9.34, 2.5, 39.51], [-7.11, 1.15, 39.23], [-5.56, 2.5, 37.55], [-8.19, 2.49, 37.25], [-6.7, 1.15, 35.5], [-9.32, 1.15, 35.16], [-7.82, 2.5, 33.47], [-5.57, 1.14, 33.13], [-8.96, 1.17, 31.4], [-6.68, 2.47, 31.08], [-5.12, 1.12, 29.39], [-7.8, 1.21, 29.15], [-4.47, 3.84, 39.51], [-2.24, 2.5, 39.23], [-0.69, 3.84, 37.55], [-3.32, 3.84, 37.25], [-1.83, 2.5, 35.5], [-4.45, 2.5, 35.16], [-2.95, 3.84, 33.48], [-0.69, 2.51, 33.15], [-4.1, 2.49, 31.41], [-1.83, 3.83, 31.1], [-0.26, 2.55, 29.42], [-2.88, 2.5, 29.11], [-9.34, 5.19, 39.51], [-7.11, 3.84, 39.23], [-5.56, 5.19, 37.55], [-8.19, 5.19, 37.25], [-6.7, 3.84, 35.5], [-9.32, 3.84, 35.16], [-7.82, 5.19, 33.47], [-5.57, 3.84, 33.14], [-8.96, 3.86, 31.37], [-6.73, 5.18, 31.04], [-5.13, 3.78, 29.37], [-7.79, 3.89, 28.96], [-4.47, 1.15, 39.51], [-2.24, 5.19, 39.23], [-0.69, 1.15, 37.55], [-3.32, 1.15, 37.25], [-1.83, 5.19, 35.5], [-4.45, 5.19, 35.16], [-2.94, 1.15, 33.48], [-0.7, 5.19, 33.13], [-4.11, 5.16, 31.39], [-1.84, 1.17, 31.09], [-0.28, 5.22, 29.39], [-2.91, 5.16, 29.15]], "relaxed_positions_A": [[-0.4, 4.51, 6.57], [-4.91, 3.75, 7.82], [-0.74, 2.42, 8.36], [-3.8, 4.2, 8.92], [-2.75, 1.18, 9.51], [-1.28, 1.79, 9.75], [-3.71, 5.38, 10.03], [-0.32, 0.6, 10.26], [-1.31, 2.97, 10.85], [-3.18, 4.76, 11.41], [-2.26, 3.58, 12.01], [-3.2, 2.4, 12.58], [-1.33, 4.19, 13.18], [-0.35, 1.19, 13.75], [-3.74, 1.79, 13.97], [-1.31, 0.0, 14.27], [-2.78, 0.6, 14.5], [-3.77, 2.98, 15.07], [-0.76, 4.78, 15.67], [-4.7, 3.59, 16.23], [-0.76, 2.4, 16.8], [-3.77, 4.19, 17.4], [-2.78, 1.19, 17.97], [-1.31, 1.79, 18.2], [-3.74, 0.0, 18.5], [-0.35, 0.6, 18.72], [-1.33, 2.98, 19.29], [-3.2, 4.78, 19.89], [-2.26, 3.59, 20.46], [-3.2, 2.4, 21.02], [-1.33, 4.19, 21.62], [-0.35, 1.19, 22.19], [-3.74, 1.79, 22.42], [-1.3, 5.38, 22.72], [-2.77, 0.61, 22.94], [-3.81, 2.96, 23.55], [-0.75, 4.75, 24.11], [-4.78, 3.58, 24.69], [-0.61, 2.33, 25.22], [-3.97, 4.14, 25.96], [-2.76, 1.03, 26.05], [-1.3, 1.59, 26.47], [-3.71, 0.03, 26.96], [-0.4, 0.32, 27.02], [-1.4, 2.67, 27.68], [-5.28, 4.51, 6.57], [-0.03, 3.75, 7.82], [-5.61, 2.42, 8.36], [-8.67, 4.2, 8.92], [-7.62, 1.18, 9.51], [-6.15, 1.79, 9.75], [-8.59, 5.38, 10.03], [-5.19, 0.6, 10.26], [-6.19, 2.97, 10.85], [-8.05, 4.76, 11.41], [-7.13, 3.58, 12.01], [-8.07, 2.4, 12.58], [-6.2, 4.19, 13.18], [-5.22, 1.19, 13.75], [-8.62, 1.79, 13.97], [-6.18, 0.0, 14.27], [-7.66, 0.6, 14.5], [-8.64, 2.98, 15.07], [-5.64, 4.78, 15.67], [-9.57, 3.59, 16.23], [-5.64, 2.4, 16.8], [-8.64, 4.19, 17.4], [-7.66, 1.19, 17.97], [-6.18, 1.79, 18.2], [-8.62, 0.0, 18.5], [-5.22, 0.6, 18.72], [-6.2, 2.98, 19.29], [-8.07, 4.78, 19.89], [-7.14, 3.59, 20.46], [-8.07, 2.4, 21.02], [-6.2, 4.19, 21.62], [-5.22, 1.19, 22.19], [-8.62, 1.79, 22.42], [-6.19, 0.01, 22.71], [-7.67, 0.6, 22.94], [-8.6, 3.02, 23.46], [-5.64, 4.82, 24.1], [-9.5, 3.59, 24.66], [-5.83, 2.42, 25.16], [-8.48, 4.21, 25.75], [-7.69, 1.19, 26.73], [-6.26, 1.99, 26.66], [-8.56, 5.17, 27.07], [-5.15, 0.91, 27.18], [-6.28, 3.33, 27.6], [-9.33, 2.47, 39.54], [-7.1, 1.13, 39.26], [-5.55, 2.47, 37.58], [-8.18, 2.47, 37.28], [-6.69, 1.13, 35.53], [-9.31, 1.13, 35.19], [-7.83, 2.47, 33.5], [-5.59, 1.13, 33.15], [-8.98, 1.14, 31.41], [-6.71, 2.46, 31.12], [-5.14, 1.1, 29.43], [-7.83, 1.18, 29.17], [-4.45, 3.82, 39.54], [-2.23, 2.47, 39.26], [-0.67, 3.82, 37.58], [-3.3, 3.82, 37.28], [-1.81, 2.47, 35.53], [-4.44, 2.47, 35.19], [-2.95, 3.82, 33.51], [-0.71, 2.48, 33.17], [-4.12, 2.47, 31.44], [-1.84, 3.81, 31.11], [-0.3, 2.51, 29.44], [-2.91, 2.47, 29.11], [-9.33, 5.16, 39.54], [-7.1, 3.82, 39.26], [-5.55, 5.16, 37.58], [-8.18, 5.16, 37.28], [-6.69, 3.82, 35.53], [-9.31, 3.82, 35.19], [-7.81, 5.17, 33.49], [-5.58, 3.81, 33.16], [-8.97, 3.83, 31.4], [-6.74, 5.16, 31.05], [-5.19, 3.76, 29.4], [-7.83, 3.86, 28.99], [-4.45, 1.13, 39.54], [-2.23, 5.16, 39.26], [-0.67, 1.13, 37.58], [-3.3, 1.13, 37.28], [-1.81, 5.17, 35.53], [-4.44, 5.17, 35.19], [-2.94, 1.13, 33.5], [-0.7, 5.17, 33.15], [-4.13, 5.15, 31.42], [-1.88, 1.14, 31.11], [-0.32, 5.21, 29.41], [-2.96, 5.13, 29.19]], "largest_force_eV_per_A": 0.034}, "notes_on_the_results": {"warnings": ["Alone, the slab of SiO₂ has states deep in its gap, as a face that isn't fully reconstructed does. Its bare levels, the dipole and the work may therefore be far from a real surface's, and so may the line-up where the crystals hardly bond.", "Alone, the slab of SiO₂ has rearranged, moving an atom of O by 2.5 Å. Its bare levels are that slab's, and the work is measured against it.", "The method joins the film to the table's slab again only where under 0.5 J/m² of work is left, so this joined cell is the search's own, and may not be the lowest. A lower one would have a higher work, and could have another line-up and dipole.", "The comparison with measurements had each search's own bare slabs and joined cell, so it doesn't test a work that is found this way."]}, "run_times": ["structure search with the learned potential PET-MAD and D3 (138 atoms): 423 s on 16 vCPUs (AMD EPYC).", "r²SCAN+rVV10 potentials and edges of a bulk crystal in our DFT code (9 atoms): 8 s on 16 vCPUs (AMD EPYC).", "HSE06 band edges of a bulk crystal in our DFT code (9 atoms): 16 s on 16 vCPUs (AMD EPYC).", "r²SCAN+rVV10 relaxation of a slab in our DFT code, 5 runs (48 to 138 atoms): 45 to 414 s each on 16 vCPUs (AMD EPYC).", "r²SCAN+rVV10 single point of a slab in our DFT code, 5 runs (48 to 138 atoms): 36 to 311 s each on 16 vCPUs (AMD EPYC, Intel Xeon).", "r²SCAN+rVV10 single point of the table's slab in our DFT code (90 atoms): 75 s on 16 vCPUs (Intel Xeon).", "HSE06 band edges of SiO₂, at listed points and over the zone, in our DFT code (9 atoms): 8 s on 16 vCPUs (AMD EPYC)."]}